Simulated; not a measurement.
{"title": "Diffusion of Re through Ni₂Si, as an interstitial", "series": ["Guests in Ni₂Si, between the sites", "Re in silicides, between the sites"], "method": "Plane-wave PAW DFT in our DFT code, in a neutral periodic cell of the ideal crystal, of fixed size, at 0 K, with no zero-point energy or spin–orbit coupling. The learned potential PET-OMat-S 1.0 proposed starting structures, and gives none of the values. r²SCAN relaxed them with quicker settings: a 2×2×2 k-mesh, a smearing of 0.2 eV, coarser grids, larger cores for a host's late metals, and plane waves that fade out around 390 eV. r²SCAN's energies are single points at those structures, on a 7×7×6 mesh (interpolated from a coarser one) with that cutoff at 510 eV and a search for lower electronic and magnetic states, and are extrapolated from a smearing of 0.1 eV to none. PBEsol, RPBE and optB86b-vdW gave single points on the coarse mesh, with spin only where r²SCAN has moments and with those structures stretched to each one's own lattice, and take r²SCAN's correction for the mesh.", "search": "The potential found 36 forms and tried 136 paths between them. r²SCAN then made 43 relaxations, screened the saddles that could matter by single points, and made 30 climbing-image elastic bands, from bent starts. No saddle's vibrations were calculated. The search lets the guest push out a host atom that stays near, but adds no other defect to the ideal crystal. This is diffusion through the perfect lattice, while in a real film grain boundaries are often much faster.", "definitions": "The migration barrier is the highest saddle of the lowest path found on which the guest can travel without end, over the defect's lowest form. The highest saddle over the guest's own element is the solution energy plus the barrier. The guest comes from hexagonal close-packed Re. A relaxation volume is by how much the defect would swell the crystal at a fixed shape (which the bulk modulus also assumes), and directions are on the conventional cell's three axes.", "known_errors": "Interstitials' barriers in compounds haven't been checked against measurements. In tests, a final mesh 1.6 times as dense moved 9 barriers by 0.01 eV on average (0.4% of their size, and 0.03 eV at most), and 21 vacancies' formation energies by 0.03 eV on average (1.4% of their size, and 0.13 eV at most). Cells of twice the size moved 14 barriers by 0.09 eV on average (3.0% of their size, and 0.39 eV at most), and 12 vacancies' formation energies by 0.07 eV on average (2.3% of their size, and 0.29 eV at most). VASP in our DFT code's place moved 7 barriers by 0.01 eV on average (0.3% of their size, and 0.02 eV at most), and 4 vacancies' formation energies by 0.01 eV on average (0.3% of their size, and 0.02 eV at most). The search can miss a lower path or form. Of 53 routes that a test searched again, twice as hard and with other potentials, 4 ended with a saddle or a resting form over 0.1 eV lower, and 2 with one that much higher, by up to 23% of the barrier. ", "doubts": ["Some of these results are doubtful; see the notes after them."], "host": {"name": "Ni₂Si", "structure": "Co₂Si type", "space_group": "Pnma (62)", "r²SCAN lattice constants, Å": [4.93, 3.698, 7.01], "r²SCAN bulk modulus, GPa": 219, "supercell": "96 sites, at least 10.19 Å from their images", "formation energy, eV per atom": {"r²SCAN": -0.53, "PBEsol": -0.62, "RPBE": -0.51, "optB86b-vdW": -0.54}, "r²SCAN mean Bader charges, e": {"Ni": -0.28, "Si": 0.56}, "r²SCAN chemical potentials, in eV from the pure elements'": {"Ni-rich": {"Ni": 0.0, "Si": -1.58}, "Si-rich": {"Ni": -0.79, "Si": 0.0}}}, "values": {"migration barrier, eV": {"r²SCAN": 2.07, "PBEsol": 2.08, "RPBE": 1.83, "optB86b-vdW": 1.96}, "solution energy, eV": {"r²SCAN": 4.01, "PBEsol": 4.1, "RPBE": 3.61, "optB86b-vdW": 3.8}, "highest saddle over the guest's own element, eV": {"r²SCAN": 6.08, "PBEsol": 6.19, "RPBE": 5.44, "optB86b-vdW": 5.76}, "directions": "That barrier is for travel along [0 1 0] or any equivalent.", "migration barrier in all three dimensions, eV": {"r²SCAN": 2.16, "PBEsol": 2.2, "RPBE": 1.89, "optB86b-vdW": 2.02}, "agreement": "r²SCAN, PBEsol, RPBE and optB86b-vdW put the migration barrier from 1.83 to 2.08 eV, a spread of 12% of r²SCAN's value."}, "rates": {"about": "Each is log₁₀ of a rate in s⁻¹, as ν exp(−E/kT) with that functional's energy. ν is 3.7 THz, the frequency in a sine-shaped well of the limiting hop's r²SCAN height, length and mass. That leaves out the entropy and the number of equivalent hops, which can add two or more decades, and an error of 0.1 eV is 0.75 decades at 400 °C.", "one interstitial's passages over the highest saddle": {"100 °C": {"r²SCAN": -15.4, "PBEsol": -15.6, "RPBE": -12.1, "optB86b-vdW": -13.9}, "400 °C": {"r²SCAN": -2.9, "PBEsol": -3.0, "RPBE": -1.1, "optB86b-vdW": -2.1}, "800 °C": {"r²SCAN": 2.9, "PBEsol": 2.8, "RPBE": 4.0, "optB86b-vdW": 3.4}}}, "the lowest form, in r²SCAN": {"form": "The guest is on a site of Ni, 0.17 Å from its centre. Empty or shared site: Ni (3.3 Å from the guest). An atom of Ni (2.7 Å from the guest) lies off the sites, 2.07 Å from an atom of Si. An atom of Ni (3.9 Å from the guest) lies off the sites, 2.05 Å from an atom of Si.", "guest's nearest atoms' distances, Å": {"Si": [2.41, 2.43, 2.53, 2.56, 2.57], "Ni": [2.64, 2.65, 2.66, 2.67, 2.69, 2.73, 2.74, 2.76, 2.78]}, "guest's Bader charge, e": -0.26, "guest's Bader volume, Å³": 15.7, "guest's moment, μB": 0.0, "relaxation volume, Å³": 22.9, "atoms around the guest (x y z from it, Å)": "Si -1.43 -1.89 0.44; Si -1.43 1.87 0.61; Si 1.31 -0.17 2.16; Si 1.21 1.86 -1.29; Si 1.23 -1.81 -1.35; Ni 2.54 0.01 -0.72; Ni -2.51 0.01 -0.87; Ni 0.68 0.04 -2.57; Ni 1.64 1.87 0.97; Ni 1.61 -1.96 0.89; Ni -0.47 0.79 2.57; Ni -1.04 1.84 -1.74; Ni -1.03 -1.80 -1.83; Ni -2.26 -0.15 1.62; Ni -0.42 -1.79 2.62; Si -1.55 0.02 -3.06"}, "the highest saddle, in r²SCAN": {"on a hop in which": "an atom of Ni moves 1.24 Å and the guest moves 1.23 Å", "guest's nearest atoms' distances, Å": {"Ni": [2.25, 2.3, 2.38, 2.74, 2.78, 2.8, 2.8, 2.82, 2.84], "Si": [2.26, 2.42, 2.54]}, "guest's Bader charge, e": -0.46, "guest's Bader volume, Å³": 15.9, "guest's moment, μB": 0.0, "relaxation volume, Å³": 27.2, "atoms around the guest (x y z from it, Å)": "Ni 2.02 -0.84 0.54; Si -1.98 -1.06 -0.20; Ni -0.93 1.62 1.34; Ni -0.04 1.61 -1.75; Si 1.19 -0.55 -2.04; Si 1.57 1.20 1.59; Ni -0.55 -2.45 1.09; Ni -0.08 -2.42 -1.37; Ni -1.40 -0.51 -2.37; Ni 2.41 1.18 -0.79; Ni -2.43 1.24 -0.70; Ni 0.46 -0.67 2.72; Ni -2.02 -0.57 2.11; Ni 0.98 3.01 0.30; Si -1.28 3.16 -0.23"}, "path": {"about": "Energies here are r²SCAN's with the quicker settings, over form A, which is the lowest with the final ones. These hops can be repeated without end, and each round advances the guest by 3.7 Å along [0 1 0] on average.", "forms": {"A": {"energy, eV": 0.0, "form": "The guest is on a site of Ni, 0.17 Å from its centre. Empty or shared site: Ni (3.3 Å from the guest). An atom of Ni (2.7 Å from the guest) lies off the sites, 2.07 Å from an atom of Si. An atom of Ni (3.9 Å from the guest) lies off the sites, 2.05 Å from an atom of Si."}, "B": {"energy, eV": 0.08, "form": "The guest is on a site of Ni, 0.08 Å from its centre. Empty or shared sites: Ni (3.4 Å from the guest), Ni (5.7 Å from the guest). An atom of Ni (2.6 Å from the guest) lies off the sites, 2.08 Å from an atom of Si. An atom of Ni (4.4 Å from the guest) lies off the sites, 2.13 Å from an atom of Ni. An atom of Ni (6.0 Å from the guest) lies off the sites, 2.14 Å from an atom of Si."}, "C": {"energy, eV": 0.17, "form": "The guest is on a site of Ni, 0.08 Å from its centre. Empty or shared site: Ni (2.5 Å from the guest). An atom of Ni (2.8 Å from the guest) lies off the sites, 2.05 Å from an atom of Si. An atom of Ni (2.8 Å from the guest) lies off the sites, 2.05 Å from an atom of Si."}, "D": {"energy, eV": 0.06, "form": "The guest is on a site of Ni, 0.04 Å from its centre. Empty or shared site: Ni (2.5 Å from the guest). An atom of Ni (2.6 Å from the guest) lies off the sites, 2.15 Å from an atom of Ni. An atom of Ni (2.8 Å from the guest) lies off the sites, 2.05 Å from an atom of Si."}, "E": {"energy, eV": 0.15, "form": "The guest is on a site of Ni, 0.14 Å from its centre. Empty or shared sites: Ni (2.6 Å from the guest), Ni (4.4 Å from the guest). An atom of Ni (2.7 Å from the guest) lies off the sites, 2.16 Å from an atom of Si. An atom of Ni (3.1 Å from the guest) lies off the sites, 2.17 Å from an atom of Ni. An atom of Ni (5.2 Å from the guest) lies off the sites, 2.1 Å from an atom of Si."}, "F": {"energy, eV": 0.22, "form": "The guest is on a site of Ni, 0.05 Å from its centre. Empty or shared sites: Ni (2.5 Å from the guest), Ni (2.6 Å from the guest). An atom of Ni (2.7 Å from the guest) lies off the sites, 2.12 Å from an atom of Si. An atom of Ni (2.7 Å from the guest) lies off the sites, 2.18 Å from an atom of Si. An atom of Ni (2.8 Å from the guest) lies off the sites, 2.1 Å from an atom of Si."}, "G": {"energy, eV": 1.9, "form": "The guest lies off the sites, 1.46 Å from the nearest. Empty or shared sites: Ni (1.5 Å from the guest), Ni (1.6 Å from the guest), Ni (1.6 Å from the guest). An atom of Ni (2.3 Å from the guest) lies off the sites, 2.18 Å from an atom of Si. An atom of Ni (2.3 Å from the guest) lies off the sites, 2.13 Å from an atom of Si. An atom of Ni (2.3 Å from the guest) lies off the sites, 2.13 Å from an atom of Si."}, "H": {"energy, eV": 0.98, "form": "The guest is on a site of Ni, 0.57 Å from its centre. Empty or shared site: Ni (3.2 Å from the guest). An atom of Ni (2.3 Å from the guest) lies off the sites, 2.07 Å from an atom of Si. An atom of Ni (3.9 Å from the guest) lies off the sites, 2.15 Å from an atom of Ni."}}, "hops": [{"from": "A", "to": "B", "in which": "an atom of Ni moves 1.68 Å and an atom of Ni moves 1.38 Å", "top, eV": 0.55}, {"from": "B", "to": "C", "in which": "an atom of Ni moves 2.01 Å, an atom of Ni moves 1.89 Å, an atom of Ni moves 1.15 Å and an atom of Ni moves 1.05 Å", "top, eV": 0.7}, {"from": "C", "to": "D", "in which": "an atom of Ni moves 1.52 Å and an atom of Ni moves 1.51 Å", "top, eV": 0.7}, {"from": "D", "to": "E", "in which": "an atom of Ni moves 1.76 Å and an atom of Ni moves 1.38 Å", "top, eV": 0.4}, {"from": "E", "to": "F", "in which": "an atom of Ni moves 2.06 Å, an atom of Ni moves 1.27 Å and an atom of Ni moves 1.25 Å", "top, eV": 0.77}, {"from": "F", "to": "G", "in which": "an atom of Ni moves 2.13 Å, the guest moves 1.48 Å and an atom of Ni moves 1.4 Å", "top, eV": 1.92}, {"from": "G", "to": "H", "in which": "an atom of Ni moves 1.24 Å and the guest moves 1.23 Å", "top, eV": 2.06}, {"from": "H", "to": "G", "in which": "an atom of Ni moves 1.24 Å and the guest moves 1.23 Å", "top, eV": 2.06}, {"from": "G", "to": "F", "in which": "an atom of Ni moves 2.13 Å, the guest moves 1.48 Å and an atom of Ni moves 1.4 Å", "top, eV": 1.92}, {"from": "F", "to": "E", "in which": "an atom of Ni moves 2.06 Å, an atom of Ni moves 1.27 Å and an atom of Ni moves 1.25 Å", "top, eV": 0.77}, {"from": "E", "to": "D", "in which": "an atom of Ni moves 1.76 Å and an atom of Ni moves 1.38 Å", "top, eV": 0.4}, {"from": "D", "to": "C", "in which": "an atom of Ni moves 1.52 Å and an atom of Ni moves 1.51 Å", "top, eV": 0.7}, {"from": "C", "to": "B", "in which": "an atom of Ni moves 2.01 Å, an atom of Ni moves 1.89 Å, an atom of Ni moves 1.15 Å and an atom of Ni moves 1.05 Å", "top, eV": 0.7}, {"from": "B", "to": "A", "in which": "an atom of Ni moves 1.68 Å and an atom of Ni moves 1.38 Å", "top, eV": 0.55}]}, "notes_on_the_results": {"doubts": ["With the highest saddle the whole cell distorts (its far half by 0.10 Å), so that energy may depend much on the cell's size."]}, "run_times": ["r²SCAN relaxation of the perfect supercell, in our DFT code (96 atoms): 31 s on 16 vCPUs (AMD EPYC).", "r²SCAN single points at the full cutoff, on the fine mesh with a search for lower electronic states, and on the coarse mesh, in our DFT code, 7 runs (96 to 97 atoms): 29 to 41 s each on one H100.", "single points in PBEsol, RPBE, optB86b-vdW, in our DFT code, 2 runs (96 to 97 atoms): 16 to 40 s each on one H100.", "relaxations of a reference crystal or molecule in each functional, in our DFT code, 8 runs (1 to 12 atoms): 6 to 52 s each on 8 vCPUs (AMD EPYC).", "a search for forms and paths with the learned potential PET-OMat-S 1.0, which only proposes structures (97 atoms): 2,812 s on 8 vCPUs (AMD EPYC).", "a stretch of the search for the lowest path, which is many r²SCAN relaxations and elastic bands, in our DFT code (97 atoms): 678 s on one H100."]}